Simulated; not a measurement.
{"reaction": "Ir(MeCp)(cod) + H → Ir(cyclo[CH2CH2CHCHCH2CHCHCH])(MeCp) + H2", "what": "Abstraction in the gas: H takes H from C.", "abbreviations": {"MeCp": "methylcyclopentadienyl, C6H7", "cod": "1,5-cyclooctadiene, C8H12"}, "about": "One reaction of two uncharged molecules in the gas. The first is a precursor for atomic layer or chemical vapour deposition, a fragment of one or the product of its earlier exchanges, and the other a co-reactant, etchant, by-product or radical that it may meet. Such reactions run where doses overlap, and are only analogues of those on a surface. The reaction was listed by rule, so the same pair may react faster in another way, and its molecules may never have been made. Each is taken as a monomer, though some, such as BH3 and many of Al's, dimerise. Formulas show which atoms are joined, and no multiple bonds.", "method": {"program": "PySCF 2.15.1, in Gaussian basis sets with density fitting. Elements beyond Kr have scalar-relativistic core potentials, and lighter ones no relativity.", "search": "The learned potential OrbMol-v2 searched each molecule's shapes, conformers and spins. It sought the path from random guesses with the bonds half made, and by drawing the free molecules together, and followed each saddle down on both sides. Isomers of one complex are taken to interconvert freely.", "structures": "The lowest few forms of each molecule and the lowest path's saddles were relaxed in ωB97X-D3(BJ), in def2-TZVP with def2-SVP on C and H. So were that path's intermediates, and the reactants' complex and the deepest one where the potential binds them by over 34 kJ/mol, in one whole spin. That functional also gave the harmonic vibrations (by finite differences), the dipoles, the Mayer bond orders and the Hirshfeld charges, whose free atoms are spherical, spin-restricted Hartree–Fock ones.", "energies": "Single points on those structures in def2-TZVPD, with no counterpoise correction. ωB97M-V is the main method, and each molecule has the spin that is lowest in it. Open shells are unrestricted, and so is a singlet saddle, pair's complex or molecule with a partly filled d shell, where ωB97X-D3(BJ) finds that lower. Those states were tested for stability only in that functional, from which the others start. The d⁰ molecules of Cr, Ru and Os were tested too, unless a doubt says otherwise, but are taken as open shells only where all four functionals prefer that by 8 kJ/mol or more, since exact exchange favours it. Other singlet molecules are restricted and untested. r²SCAN has no exact exchange, and usually puts barriers too low. Spin–orbit coupling is left out, but for the levels of free O, OH and halogen atoms, which are from separate first-order PBE0 runs in our DFT code.", "thermal_terms": "Ideal gases at 1 bar, of rigid rotors with unscaled harmonic vibrations, each in one conformer. The entropy of modes under about 100 cm⁻¹ is damped by Grimme's formula. All the methods share these terms.", "rates": "Transition-state theory from the free reactants over each saddle, with Eckart's tunnelling. That is in series with their meeting, as hard spheres 5 Å across, and with the products' parting, by detailed balance with such a meeting (or for a single product, with its falling apart at kT/h). They're forward rates, in the limit of high pressure, with any complex in a steady state. An error of 10 kJ/mol changes one eightfold at 300 °C. The shared entropies' error can be tenfold too, and isn't in the spread."}, "known_errors": ["Against measurements on small molecules, ωB97M-V missed three of our five marks. Its reaction enthalpies are off by 7 kJ/mol on average (8%) in 27 cases with no transition metal, which passed, and by 20 (24%) in 14 with one, which missed. Its 16 rates of abstraction are off threefold on average, which passed. Its 12 other rates are off twentyfold, and their changes between like cases by 106%, which missed. The worst are its only two of transition metals: Ti(NMe2)4 with NH3 is ten million times too slow, for no known reason, and Fe(CO)4 with H2, which changes spin, 20,000 times too fast. Its 20 activation energies are off by 7 kJ/mol (42%), which missed. In that order CCSD(T), which lacks that Ti case, is off by 6%, 16%, elevenfold, eightfold and 21%. Four more cases have no calculated rate. Nearly all the rates are of silanes and germanes, and none is of Mo, W, Ru, Rh or Ir, nor of an exchange between centres, a silylation, an addition to an oxo or a transfer of O.", "In 47 random cases with a rate, most of them small, a separate search from other random starts gave one over ten times higher in 1 (2%), by 300,000 times, and over ten times lower in 2.", "DFT refines only the potential's lowest saddle for a stage, unless that fails. "], "molecules": {"Ir(MeCp)(cod)": {"spin": "singlet", "reacting_bonds": ["C–H 1.11 Å, order 0.93"], "charges_e": ["Ir +0.19", "C -0.08"], "dipole_D": 1.23, "symmetry_number": 1}, "H": {"spin": "doublet", "dipole_D": 0.0, "symmetry_number": 1}, "Ir(cyclo[CH2CH2CHCHCH2CHCHCH])(MeCp)": {"spin": "doublet", "charges_e": ["Ir +0.19"], "dipole_D": 1.47, "symmetry_number": 1}, "H2": {"spin": "singlet", "reacting_bonds": ["H–H 0.76 Å, order 1.00"], "dipole_D": 0.0, "symmetry_number": 2}}, "reaction_enthalpy_at_298_K_kJ_mol": {"ωB97M-V": -46.8, "PW6B95-D3(BJ)": -55.9, "PBE0-D3(BJ)": -47.2, "r²SCAN-D4": -68.5, "range": "21.7 kJ/mol, 40% of their mean size", "signs": "agree"}, "of_which_zero_point_kJ_mol": -12.0, "reaction_entropy_at_298_K_J_mol_K": 27.8, "ωB97M-V_reaction_free_energy_at_1_bar_kJ_mol": {"100 °C": -57.2, "200 °C": -60.3, "300 °C": -63.5, "400 °C": -66.7}, "paths": [{"whole_spin": "doublet", "tries": 208, "path": "The lowest found. A lower one may exist.", "stages": [{"saddle_between": "the reactants' complex and the products' complex, by descents on the potential, whose saddle is like this one", "imaginary_mode_cm-1": "1316i", "enthalpy_over_the_free_reactants_at_298_K_kJ_mol": {"ωB97M-V": 15.7, "PW6B95-D3(BJ)": 4.5, "PBE0-D3(BJ)": 0.7, "r²SCAN-D4": -17.0, "range": "32.7 kJ/mol, 345% of their mean size", "signs": "differ"}, "of_which_zero_point_kJ_mol": -6.8, "entropy_at_298_K_J_mol_K": -91.5, "parting": ["C–H 1.30 Å, order 0.53"], "forming": ["H–H 1.00 Å, order 0.43"], "charge_on_the_first_reactants_atoms_e": 0.06, "spin_on_them": 0.54, "structure_Å": "Ir 0.00 0.00 0.00; C -1.38 2.99 0.57; H -2.19 2.53 1.15; H -1.79 3.90 0.09; H -0.60 3.31 1.28; C -0.83 2.04 -0.45; C -1.60 1.08 -1.20; H -2.67 0.89 -1.07; C -0.74 0.41 -2.11; H -1.03 -0.37 -2.81; C 0.58 0.92 -1.90; H 1.47 0.63 -2.46; C 0.52 1.97 -0.91; H 1.34 2.60 -0.58; C 0.88 -1.92 0.00; H 1.04 -2.27 -1.03; C 1.81 -0.94 0.49; H 2.61 -0.65 -0.21; C 2.20 -0.79 1.95; H 2.86 -1.61 2.26; H 2.79 0.14 2.04; C 0.96 -0.68 2.85; H 1.19 -0.06 3.73; H 0.68 -1.67 3.25; C -0.22 -0.08 2.09; H -0.58 0.87 2.49; C -1.22 -0.91 1.46; H -2.25 -0.51 1.45; C -1.14 -2.40 1.40; H -2.01 -2.83 0.87; H -1.33 -2.86 2.60; C 0.19 -2.94 0.91; H 0.85 -3.20 1.75; H 0.04 -3.88 0.35; H -1.39 -3.24 3.53"}], "lowest_complexes_found": [{"what": "the reactants' complex", "enthalpy_over_the_free_reactants_at_298_K_kJ_mol": {"ωB97M-V": 0.7, "PW6B95-D3(BJ)": -0.6, "PBE0-D3(BJ)": -0.9, "r²SCAN-D4": -1.2, "range": "1.9 kJ/mol, of values near zero", "signs": "too near zero to tell"}, "entropy_at_298_K_J_mol_K": -61.6, "parting": ["C–H 1.10 Å, order 0.94"], "forming": ["H–H 5.16 Å, order 0.00"], "charge_on_the_first_reactants_atoms_e": -0.02, "spin_on_them": 0.02}]}], "rates": {"°C": [100, 200, 300, 400], "log10_rate_constant_cm3_per_molecule_and_s": {"ωB97M-V": [-12.9, -12.5, -12.1, -11.8], "PW6B95-D3(BJ)": [-11.5, -11.3, -11.1, -11.0], "PBE0-D3(BJ)": [-11.1, -10.9, -10.8, -10.7], "r²SCAN-D4": [-9.0, -9.2, -9.4, -9.5], "range": [3.9, 3.3, 2.7, 2.3]}, "ωB97M-V_log10_chance_per_collision": [-4.3, -3.9, -3.5, -3.3], "ωB97M-V_limited_at_300_°C_by": "a saddle", "ωB97M-V_tunnelling_factor_at_the_highest_saddle": [2.9, 2.0, 1.6, 1.4]}, "run_times": ["search over shapes, conformers and spins, with the learned potential OrbMol-v2, 2 runs (33 to 34 atoms): 147 to 148 s each on 16 vCPUs (Intel Xeon).", "ωB97X-D3(BJ) relaxations and vibrations, and single points in four functionals, in PySCF, 2 runs (33 to 34 atoms): 7,459 to 7,891 s each on 16 vCPUs (Intel Xeon).", "ωB97X-D3(BJ) relaxations and vibrations, and single points in four functionals, in PySCF, 2 runs (1 to 2 atoms): 3 to 8 s each on 4 vCPUs (AMD EPYC).", "search over shapes, conformers and spins, with the learned potential OrbMol-v2 (2 atoms): 12 s on 4 vCPUs (Intel Xeon).", "search for a reaction's path, with the learned potential OrbMol-v2, 2 runs (35 atoms): 764 to 1,582 s each on 16 vCPUs (AMD EPYC, Intel Xeon).", "ωB97X-D3(BJ) saddle search and vibrations, and single points in four functionals, in PySCF (35 atoms): 6,138 s on 16 vCPUs (Intel Xeon).", "ωB97X-D3(BJ) relaxation of a complex, its vibrations, and single points in four functionals, in PySCF (35 atoms): 11,516 s on 16 vCPUs (AMD EPYC)."]}